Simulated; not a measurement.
{"material": "P-3m1 GeSb₄Te₇(0001) on Fm-3m PbS(111)", "family": "junctions of semiconductors and insulators", "design": {"substrate": "PbS", "film": "GeSb4Te7", "fit": 1}, "method": "Our DFT code. r²SCAN+rVV10 with PAW at 480 eV and a dipole correction, on two stoichiometric slabs that meet at one interface, in vacuum. A metal's slab is about 12 Å thick, and another's about 18 to 22 Å, or less in the densest crystals. The learned potential PET-MAD, with D3, thins the strained film, relaxes each slab's far face, and searches the placings of a few stored endings. It moves a magnetic metal, and some other magnets, only as a whole, and those thin as a usual metal does. For up to three pairs of endings, DFT then relaxes up to 6 Å on each side of the interface, with the rest of the film rigid, and the same atoms of each slab alone. The values are those of the pair with the highest work of separation less the cost of its two cuts, which is the potential's less what the bare slabs gain in DFT. Band edges are the unstrained bulk crystals' in HSE06, plus spin–orbit shifts from r²SCAN in VASP where an element is as heavy as Cu (in a magnet, only with Se, Br, Te or I). They are lined up by the atoms' potentials in each slab's middle, and followed to the interface along any field there. Where a metal's carriers enter r²SCAN's own bands, they are read just behind the relaxed atoms. The crystals were relaxed once beforehand in VASP's r²SCAN+rVV10, and PET-MAD ranked their faces.", "check_against_measurements": {"summary": "The valence offsets were compared with published measurements on 103 pairs, whatever face was measured, and the conduction offsets on 40, many of them derived from measured gaps. They were 0.91 and 0.93 eV off (root mean square). Half of the valence offsets were within 0.38 eV, but 19 missed by over 1 eV, and the worst by 3.9 eV. Sorted afterwards, those with a face that is said to be made neutral by a partly filled plane, or with a warning of a field, did no better than predicting no change, and those with a gap of over 6 eV were about 1.2 eV off. The work and the dipole are unchecked. About a fifth of the library was added after this comparison: most of its magnets, ordered alloys and semimetals, every crystal of over 24 atoms, and those with Pr, Nd or a noble gas.", "properties": {"valence offset": {"bar": "missed, with a mean error in a change of 0.92 eV, against a bar of 0.35 and 1.76 for predicting no change", "least_change_taken_as_resolved": "0.95 eV"}, "conduction offset": {"bar": "missed, with a mean error in a change of 0.70 eV, against a bar of 0.35 and 1.42 for predicting no change", "least_change_taken_as_resolved": "0.95 eV"}}}, "known_limit": "Our DFT code often warns that a k-mesh, which is shifted off Γ, lacks the crystal's symmetry. For 107 bulk crystals with that warning, the HSE06 gaps were within 0.1 eV of VASP's. Its effect on the slabs is untested.", "no_result": "The electrons did not reach self-consistency.", "run_times": ["structure search with the learned potential PET-MAD and D3 (52 atoms): 125 s on 16 vCPUs (AMD EPYC).", "r²SCAN+rVV10 potentials and edges of a bulk crystal in our DFT code, 2 runs (2 to 12 atoms): 5 to 17 s each on 16 vCPUs (AMD EPYC).", "HSE06 band edges of a bulk crystal in our DFT code, 2 runs (2 to 12 atoms): 8 to 36 s each on 16 vCPUs (AMD EPYC)."]}